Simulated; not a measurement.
{"formula": "YNb3S6", "space_group": "P6_3/mcm", "property": "Seebeck coefficient against doping and temperature", "of": {"carriers": "holes"}, "method": {"name": "Boltzmann equation at a constant relaxation time, on HSE06's bands with spin–orbit coupling, as our own script fitted them to its levels and r²SCAN's", "program": "The DFT code and BoltzTraP2 26.3.1", "known_error": "In our tests on 16 doped crystals with gaps under 1 eV in r²SCAN, it missed 66 measured coefficients by 20 μV/K in the median, and nine in ten by under 70. Our checks add no k-points between the lines that a note describes, so a value can occasionally be off by several times what they show, above all where many bands cross near an edge, as in a supercell."}, "notes": ["Each mass is that of one parabolic band with as many holes and the same conductivity or Seebeck coefficient. Those are of the holes alone, and count the undoped crystal's own among them.", "The values without an axis are for grains of all orientations side by side.", "While one sign of carrier conducts, the coefficient depends on how the relaxation time changes with energy, and not on its length. The second set of values has scattering in proportion to the density of states, which in doped crystals missed measurements by more, nearly always falling short, and sometimes had the wrong sign.", "Doping only moves the Fermi level in the static crystal's bands, which is crude at 10²¹ per cm³. Phonon drag and polarons are left out, and whether the crystal can be so doped or so heated isn't calculated."], "caution": "Some of these results are doubtful; see the notes after them.", "structure": {"cell": {"a": 5.821, "c": 13.78}, "sites": [["Y", "2b", 0, 0, 0], ["Nb", "2a", 0, 0, 0.25], ["Nb", "4c", "1/3", "2/3", 0.25], ["S", "12k", 0.3374, 0, 0.136]], "relaxed_in": "r²SCAN", "starting_structure": "a guess, made by putting other elements into another crystal's structure, and relaxing or resizing it with learned potentials"}, "values": {"net_doping_per_cm3": [1e+18, 1e+19, 1e+20, 1e+21], "seebeck_coefficient_microvolt_per_K": {"300 K": [410, 220, 85, 38], "600 K": [520, 326, 161, 72], "900 K": [416, 400, 224, 101]}, "seebeck_coefficient_with_scattering_by_density_of_states_microvolt_per_K": {"300 K": [362, 173, 28, 12], "600 K": [444, 249, 76, 18], "900 K": [414, 304, 123, 28]}, "seebeck_coefficient_by_axis_microvolt_per_K": {"a": {"300 K": [416, 225, 95, 44], "600 K": [538, 344, 182, 80], "900 K": [467, 426, 248, 110]}, "c": {"300 K": [404, 212, 67, -4], "600 K": [492, 296, 120, 8], "900 K": [316, 345, 162, 33]}}, "conductivity_over_relaxation_time_1e18_per_ohm_m_s": {"300 K": [0.055, 0.55, 5.1, 35], "600 K": [0.051, 0.51, 4.8, 34], "900 K": [0.06, 0.46, 4.3, 33]}, "conductivity_over_relaxation_time_by_axis_1e18_per_ohm_m_s": {"a": {"300 K": [0.046, 0.47, 4.8, 46], "600 K": [0.047, 0.47, 4.8, 45], "900 K": [0.06, 0.47, 4.7, 43]}, "c": {"300 K": [0.072, 0.71, 5.9, 12], "600 K": [0.06, 0.59, 4.8, 12], "900 K": [0.061, 0.44, 3.6, 12]}}, "undoped_seebeck_coefficient_microvolt_per_K": {"600 K": -55, "900 K": -45}, "undoped_seebeck_coefficient_with_scattering_by_density_of_states_microvolt_per_K": {"600 K": 303, "900 K": 164}, "undoped_seebeck_coefficient_by_axis_microvolt_per_K": {"a": {"600 K": -11, "900 K": 38}, "c": {"600 K": null, "900 K": -180}}, "undoped_conductivity_over_relaxation_time_1e18_per_ohm_m_s": {"600 K": 0.0014, "900 K": 0.04}, "undoped_conductivity_over_relaxation_time_by_axis_1e18_per_ohm_m_s": {"a": {"600 K": 0.0012, "900 K": 0.037}, "c": {"600 K": 0.0017, "900 K": 0.046}}, "undoped_carriers_of_each_sign_per_cm3": {"600 K": 1.3e+16, "900 K": 4.2e+17}, "fermi_level_below_the_valence_band_top_eV": {"300 K": [-0.06, 0.01, 0.14, 0.39], "600 K": [-0.17, -0.05, 0.11, 0.38], "900 K": [-0.31, -0.14, 0.06, 0.36]}, "conductivity_mass_in_electron_masses": {"300 K": [0.51, 0.51, 0.55, 0.81], "600 K": [0.55, 0.55, 0.59, 0.83], "900 K": [0.61, 0.62, 0.65, 0.86]}, "seebeck_mass_in_electron_masses": {"300 K": [0.52, 0.53, 0.64, 1.3], "600 K": [0.62, 0.63, 0.73, 1.2], "900 K": [0.76, 0.76, 0.84, 1.2]}, "highest_power_factor_over_relaxation_time_1e10_W_per_m_K2_s": {"300 K": 5.1, "600 K": 18, "900 K": 33}, "doping_at_that_power_factor_per_cm3": {"300 K": 9e+20, "600 K": 9e+20, "900 K": 9e+20}, "seebeck_coefficient_at_that_power_factor_microvolt_per_K": {"300 K": 40, "600 K": 75, "900 K": 107}, "with_a_coefficient_of_at_least_100_microvolt_per_K": {"highest_power_factor_over_relaxation_time_1e10_W_per_m_K2_s": {"300 K": 3.4, "600 K": 16}, "doping_at_that_power_factor_per_cm3": {"300 K": 6e+19, "600 K": 4e+20}, "seebeck_coefficient_at_that_power_factor_microvolt_per_K": {"300 K": 101, "600 K": 101}}, "gap_of_these_bands_eV": 0.85}, "ground_state": {"method": "r²SCAN", "program": "dft", "energy_above_hull_meV_per_atom": 0, "magnetic_order": "none"}, "notes_on_the_results": {"notes": ["The bands are r²SCAN's, corrected by a fit to HSE06's own levels at 36 k-points. Near the edges the fit misses a point that is left out of it by about 4 meV, on average.", "The bands have a gap of 0.85 eV, against a gap of 0.52 eV in r²SCAN with spin–orbit coupling. HSE06 was made self-consistent on a thin k-mesh, which can widen a narrow gap by about 0.05 eV.", "The sums count the calculated bands' states within 1.2 eV of the band edges, with BoltzTraP2's limit on the Fermi function's argument (fd._FD_XMAX) set to 60. For the second set, our script finds the mean squared velocity at each energy in bins of 0.005 meV, on up to eight randomly shifted k-meshes.", "BoltzTraP2 interpolated the bands from 175 k-points that symmetry leaves distinct, and misses further points near the edges by about 2 meV. The crystal's lattice planes lie up to 13.8 Å apart, so each k-point near a band edge was put on a line of 12 across the zone, at right angles to those planes. As a check, the sums were repeated with lines of half as many, and with a Fourier series that is smoother from one line to the next, each time with other random shifts. That changes the given tables of Seebeck coefficients and conductivities by 5% or less, with a coefficient's size taken as at least 86 μV/K and at most 500. Any that it changes by over 5%, or doesn't give, is null, as is an axis's coefficient wherever its conductivity is. So is any mass or power factor that rests on one, or itself changes by over 10%, or whose best doping isn't settled.", "The undoped crystal's own electrons and holes change the coefficient by 10 μV/K or more up to 10¹⁸ per cm³ at 900 K, and the second set's often at heavier doping and lower temperature too. Those values hang on the gap, and on giving electrons and holes the same relaxation time.", "The undoped values hang on the gap, and the coefficient above all on the assumption that electrons and holes have the same relaxation time. At 600 and 900 K the two sets disagree even in its sign, so the bands alone don't settle it. At 600 K they hold only for a perfect crystal, since a real one's defects can outnumber so few carriers. At 300 K so few carriers cross the gap that they aren't given.", "The highest power factor is sought among the dopings of 10¹⁷ to 10²¹ per cm³ that give the coefficient the carriers' own sign, and leave the Fermi level within 0.5 eV of the gap. At 300 and 600 K its coefficient is under 100 μV/K in size, so the carriers' own conduction of heat would leave a poor thermoelectric.", "The remaining notes are on the crystal's structure and ground state.", "At its size, the gap in r²SCAN is typically 20 to 40% too narrow, by our tests, and can be under half the real one."]}, "run_times": {"this_property": ["r²SCAN+SOC single point with band energies, 4 runs (20 atoms, 75 k-points): from 18 s (bands at 6 k-points) to 90 s (bands at 79 k-points) on 16 vCPUs (Intel Xeon), summing to 2.7 min.", "Gaussian-process model of a hybrid's correction to the bands, 3 runs: 1 to 2 s each on 4 vCPUs (AMD EPYC), summing to 4 s.", "HSE06+SOC single point with band energies, 5 runs (20 atoms, 18 k-points, bands at 6 k-points, light settings): 3.1 to 6.1 min each on 32 vCPUs (Intel Xeon), summing to 21 min.", "r²SCAN+SOC single point with band energies, 2 runs (20 atoms, 75 k-points, bands at 59 k-points): 2.3 to 3.3 min each on 16 vCPUs (Intel Xeon).", "BoltzTraP2, band interpolation and Boltzmann transport, 3 runs (20 atoms, 14 bands): from 7 s (175 irreducible k-points) to 11 s (115 irreducible k-points) on 4 vCPUs (AMD EPYC), summing to 26 s.", "Together these used 13 vCPU-hours."]}}